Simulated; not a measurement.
{"formula": "NiPd3As8", "space_group": "R-3", "property": "plasma frequency and Fermi velocity", "method": {"name": "r²SCAN", "program": "The DFT code and BoltzTraP2 26.3.1", "known_error": "In our tests on 28 metals, its plasma frequencies missed the measured ones by 13% in the median and were mostly too high, most of all in the magnets Fe and FeSn, at 1.7 and 2.6 times the measured."}, "notes": ["BoltzTraP2 interpolated the bands from 178 irreducible k-points. The sums over the Fermi surface are at 300 K, without spin–orbit coupling. The plasma frequency is Drude's, unscreened. All electrons are taken to have one mean free path λ, which isn't calculated. Correlations that make electrons heavier are left out."], "structure": {"cell": {"a": 8.425, "c": 10.34}, "sites": [["Ni", "3a", 0, 0, 0], ["Pd", "9e", 0.5, 0, 0], ["As", "6c", 0, 0, 0.3841], ["As", "18f", 0.0112, 0.2484, 0.8758]], "relaxed_in": "r²SCAN", "starting_structure": "a guess, made by putting other elements into another crystal's structure, and relaxing or resizing it with learned potentials"}, "values": {"plasma_frequency_eV": 2.17, "rms_fermi_velocity_1e5_m_per_s": 4.46, "resistivity_times_mean_free_path_1e-16_ohm_m2": 48.9, "lowest_plasma_frequency_eV": 2.16, "highest_plasma_frequency_eV": 2.18, "resistivity_times_mean_free_path_along_best_axis_1e-16_ohm_m2": 47.9, "resistivity_times_mean_free_path_along_worst_axis_1e-16_ohm_m2": 49.4}, "ground_state": {"method": "r²SCAN", "program": "dft", "energy_above_hull_meV_per_atom": 12, "magnetic_order": "none"}, "notes_on_the_results": {"notes": ["The plasma frequency is 2.16 eV in the ab plane and 2.18 along c, with a root mean square of 2.17. On their own k-mesh, these sums have 0.16 states per eV and atom at the Fermi level.", "The resistivity times λ is 49.4 × 10⁻¹⁶ Ω m² in the ab plane and 47.9 along c, with a harmonic mean of 48.9."]}, "run_times": {"this_property": ["r²SCAN single point with band energies, 3 runs (12 atoms, 250 k-points): from 12 s (bands at 78 k-points) to 27 s (bands at 320 k-points) on 16 vCPUs (AMD EPYC), summing to 54 s.", "BoltzTraP2, band interpolation and Boltzmann transport, 2 runs (12 atoms, 7 bands): 3 s (78 irreducible k-points) and 3 s (178 irreducible k-points) on 4 vCPUs (AMD EPYC).", "Together these used 15 vCPU-minutes."]}}